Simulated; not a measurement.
{"material": "R-3m Sr₃P₂O₈(01-12) on P2₁/m HfS₃(001)", "family": "junctions of semiconductors and insulators", "design": {"substrate": "HfS3", "film": "Sr3P2O8", "fit": 1}, "method": "One abrupt interface between two stoichiometric slabs in vacuum, at 0 K, with the film strained to the substrate. Indices are on the axes of each space group's standard setting. Each crystal was relaxed beforehand in r²SCAN+rVV10 in VASP. The learned potential PET-MAD ranked its faces and endings, and with D3 chose the arrangement, and but for magnetic metals and some other magnets set the film's thinning and inner displacements and each slab's far face, which DFT holds as they are. r²SCAN+rVV10 in our DFT code (PAW, 480 eV, dipole correction) relaxed up to 6 Å on each side of the interface, and the same atoms of each slab alone, for up to three pairs of endings. The values are those of the pair with the highest work of separation less the cost of its two cuts, which is the potential's less what the bare slabs gain in DFT. Band edges are those of the unstrained bulk crystals in HSE06, plus any spin–orbit shift from r²SCAN in VASP, lined up by the atoms' potentials in each slab's middle, and followed to the interface along any field there.", "check_against_measurements": {"summary": "The valence offsets were compared with published measurements on 103 pairs, whatever face was measured, and the conduction offsets on 40, many of them derived from measured gaps. They were 0.91 and 0.93 eV off (root mean square). Half of the valence offsets were within 0.38 eV, but 19 missed by over 1 eV, and the worst by 3.9 eV. Sorted afterwards, those with a face that is said to be made neutral by a partly filled plane, or with a warning of a field, did no better than predicting no change, and those with a gap of over 6 eV were about 1.2 eV off. The work and the dipole are unchecked. About a fifth of the library was added after this comparison: most of its magnets, ordered alloys and semimetals, every crystal of over 24 atoms, and those with Pr, Nd or a noble gas.", "properties": {"valence offset": {"bar": "missed, with a mean error in a change of 0.92 eV, against a bar of 0.35 and 1.76 for predicting no change", "least_change_taken_as_resolved": "0.95 eV"}, "conduction offset": {"bar": "missed, with a mean error in a change of 0.70 eV, against a bar of 0.35 and 1.42 for predicting no change", "least_change_taken_as_resolved": "0.95 eV"}}}, "known_limit": "Our DFT code often warns that a k-mesh, which is shifted off Γ, lacks the crystal's symmetry. For 107 bulk crystals with that warning, the HSE06 gaps were within 0.1 eV of VASP's. Its effect on the slabs is untested.", "warnings": ["Nothing tests how far the two crystals would react in time, or whether this interface could be grown. Other faces, endings or oxygen contents can give very different values."], "substrate": {"formula": "HfS3", "space_group": "P2_1/m", "lattice_lengths_A": [5.096, 3.591, 8.996], "face": "(001)", "cells_in_the_ending": 1, "outer_planes_before_relaxing": "S₂, Hf at 1.6 Å, S at 2.5 Å", "on_the_relaxed_bare_face": "each element's outermost atom lies at a depth of 0.0 Å for S and 1.6 Å for Hf", "hse06_gap_eV": 1.94, "r2scan_rvv10_gap_without_spin_orbit_coupling_eV": 1.41, "spin_orbit_coupling_included": true, "bare_ionisation_energy_eV": 6.55, "bare_electron_affinity_eV": 4.61}, "film": {"formula": "Sr3P2O8", "space_group": "R-3m", "lattice_lengths_A": [5.363, 5.363, 19.742], "face": "(01-12)", "cells_in_the_ending": 1, "outer_planes_before_relaxing": "SrO, O at 0.4 Å, P at 1.1 Å, SrO₄ at 1.9 Å", "on_the_relaxed_bare_face": "each element's outermost atom lies at a depth of 0.0 Å for O, 0.4 Å for Sr and 1.1 Å for P", "note": "The lattice lengths are the unstrained crystal's, and the bare levels the strained film's.", "hse06_gap_eV": 7.53, "r2scan_rvv10_gap_without_spin_orbit_coupling_eV": 6.48, "spin_orbit_coupling_included": true, "bare_ionisation_energy_eV": 6.83, "bare_electron_affinity_eV": -0.7}, "fit": "1 cell of Sr₃P₂O₈(01-12) on 2 of HfS₃(001), with [2-1-10] along [100], in 36.6 Å² and 113 atoms; the film is strained by −1.2% and −5.0% in the plane and +2.5% along its normal", "values": {"valence_offset_eV": -0.45, "conduction_offset_eV": 5.15, "work_of_separation_J_per_m2": 0.37, "shortest_distance_across_A": 3.07, "interface_dipole_eV": -0.16, "alignment": "straddling (type I), with the lower conduction edge in HfS₃ and the higher valence edge in HfS₃"}, "standard_errors": {}, "definitions": {"valence_offset_eV": "The film's valence edge less the substrate's.", "conduction_offset_eV": "The film's conduction edge less the substrate's.", "work_of_separation_J_per_m2": "The energy to part the interface into two relaxed slabs, with the film still strained.", "shortest_distance_across_A": "The shortest distance between an atom of the substrate and one of the film.", "interface_dipole_eV": "How far joining raises the film's levels against the substrate's, from where a common vacuum level puts them."}, "search": ["the learned potential PET-MAD, with D3's dispersion, relaxed 32 placings, and has a work of separation of 0.46 J/m² for this one", "HfS₃ ends, before relaxing and in one cell of its face, in S₂, Hf at 1.6 Å, S at 2.5 Å", "Sr₃P₂O₈ ends, before relaxing and in one cell of its face, in SrO, O at 0.4 Å, P at 1.1 Å, SrO₄ at 1.9 Å"], "other_endings": [], "bonding": "shortest distance across 3.07 Å (O–S, the film's atom first); contacts within 1.17 times their covalent radii and 0.7 Å of both atoms' shortest: Sr–S 5.5 per nm² at 3.39–3.42 Å", "structure": {"cell_A": [[0.0, 5.096, 0.0], [-7.182, 0.0, 0.0], [0.0, 0.0, 60.48]], "symbols": "S S Hf S S Hf S S S S Hf S S Hf S S S S Hf S S Hf S S S S Hf S S Hf S S S S Hf S S Hf S S S S Hf S S Hf S S O Sr O P O O Sr O O P O Sr O O Sr O P O O Sr O O P O Sr O O Sr O P O O Sr O O P O Sr O O Sr O P O O Sr O O P O Sr O O Sr O P O O Sr O O P O Sr O", "substrate_atoms": 48, "positions_from_the_learned_potential_A": [[-2.69, 4.94, 6.58], [-2.7, 1.92, 6.59], [-0.9, 0.88, 8.14], [-0.9, 3.43, 9.04], [-2.69, 0.87, 9.98], [-2.69, 3.42, 10.88], [-0.9, 2.38, 12.43], [-0.9, 4.45, 12.44], [-2.69, 1.02, 15.49], [-2.69, 3.1, 15.5], [-0.9, 2.05, 17.05], [-0.9, 4.6, 17.95], [-2.69, 2.05, 18.9], [-2.69, 4.6, 19.8], [-0.9, 3.56, 21.35], [-0.9, 0.54, 21.36], [-2.69, 2.2, 24.4], [-2.69, 4.28, 24.42], [-0.9, 3.23, 25.96], [-0.9, 0.68, 26.87], [-2.69, 3.23, 27.82], [-2.7, 0.68, 28.7], [-0.89, 4.75, 30.27], [-0.9, 1.72, 30.28], [-6.28, 4.94, 6.58], [-6.29, 1.92, 6.59], [-4.49, 0.88, 8.14], [-4.49, 3.43, 9.04], [-6.29, 0.87, 9.98], [-6.28, 3.42, 10.88], [-4.49, 2.38, 12.43], [-4.49, 4.45, 12.44], [-6.28, 1.02, 15.49], [-6.28, 3.1, 15.5], [-4.49, 2.05, 17.05], [-4.49, 4.6, 17.95], [-6.28, 2.05, 18.9], [-6.28, 4.6, 19.8], [-4.49, 3.56, 21.35], [-4.49, 0.54, 21.36], [-6.28, 2.2, 24.4], [-6.28, 4.28, 24.42], [-4.49, 3.23, 25.96], [-4.49, 0.69, 26.86], [-6.28, 3.23, 27.81], [-6.27, 0.68, 28.7], [-4.49, 4.74, 30.22], [-4.5, 1.7, 30.26], [-2.28, 0.73, 53.9], [-2.96, 3.28, 53.45], [-6.97, 0.72, 53.23], [-1.23, 0.73, 52.77], [-4.39, 2.0, 51.91], [-4.39, 4.55, 51.91], [-6.52, 3.28, 51.77], [-1.49, 4.58, 51.85], [-1.48, 1.98, 51.86], [-4.58, 0.73, 51.08], [-5.98, 0.73, 50.44], [-2.97, 3.28, 50.08], [-3.51, 0.73, 49.95], [-0.4, 3.27, 49.48], [-0.95, 0.73, 49.35], [-5.12, 3.29, 48.97], [-6.51, 3.28, 48.35], [-2.44, 4.51, 47.65], [-2.43, 2.03, 47.64], [-4.57, 0.72, 47.56], [-6.7, 2.04, 47.47], [-6.72, 4.52, 47.48], [-2.63, 3.27, 46.77], [-4.03, 3.28, 46.16], [-1.02, 0.73, 45.8], [-1.57, 3.26, 45.64], [-5.63, 0.73, 45.17], [-6.17, 3.27, 45.02], [-3.16, 0.72, 44.65], [-4.56, 0.73, 44.04], [-0.48, 1.96, 43.34], [-0.47, 4.58, 43.34], [-2.62, 3.27, 43.25], [-4.75, 4.59, 43.16], [-4.77, 1.97, 43.17], [-0.68, 0.72, 42.46], [-2.08, 0.74, 41.85], [-6.25, 3.27, 41.49], [-6.79, 0.72, 41.33], [-3.67, 3.28, 40.86], [-4.22, 0.73, 40.71], [-1.21, 3.27, 40.34], [-2.61, 3.28, 39.73], [-5.71, 4.51, 39.03], [-5.7, 2.03, 39.03], [-0.67, 0.72, 38.94], [-2.79, 2.04, 38.85], [-2.82, 4.52, 38.86], [-5.91, 3.27, 38.15], [-0.13, 3.27, 37.55], [-4.28, 0.73, 37.13], [-4.84, 3.27, 37.02], [-1.7, 0.75, 36.56], [-2.25, 3.27, 36.39], [-6.43, 0.7, 36.04], [-0.65, 0.73, 35.41], [-3.85, 1.98, 34.55], [-3.69, 4.6, 34.81], [-5.9, 3.38, 34.72], [-0.87, 4.55, 34.59], [-0.83, 2.0, 34.58], [-3.97, 0.63, 33.78], [-5.38, 0.4, 33.24], [-2.24, 3.21, 32.97], [-2.88, 0.62, 32.69]], "relaxed_positions_A": [[-2.69, 4.94, 6.58], [-2.7, 1.92, 6.59], [-0.9, 0.88, 8.14], [-0.9, 3.43, 9.04], [-2.69, 0.87, 9.98], [-2.69, 3.42, 10.88], [-0.9, 2.38, 12.43], [-0.9, 4.45, 12.44], [-2.69, 1.02, 15.49], [-2.69, 3.1, 15.5], [-0.9, 2.05, 17.05], [-0.9, 4.6, 17.95], [-2.69, 2.05, 18.9], [-2.69, 4.6, 19.8], [-0.9, 3.56, 21.35], [-0.9, 0.54, 21.36], [-2.69, 2.2, 24.4], [-2.69, 4.28, 24.42], [-0.9, 3.23, 25.96], [-0.9, 0.69, 26.88], [-2.7, 3.23, 27.82], [-2.71, 0.69, 28.73], [-0.89, 4.74, 30.29], [-0.9, 1.72, 30.3], [-6.28, 4.94, 6.58], [-6.29, 1.92, 6.59], [-4.49, 0.88, 8.14], [-4.49, 3.43, 9.04], [-6.29, 0.87, 9.98], [-6.28, 3.42, 10.88], [-4.49, 2.38, 12.43], [-4.49, 4.45, 12.44], [-6.28, 1.02, 15.49], [-6.28, 3.1, 15.5], [-4.49, 2.05, 17.05], [-4.49, 4.6, 17.95], [-6.28, 2.05, 18.9], [-6.28, 4.6, 19.8], [-4.49, 3.56, 21.35], [-4.49, 0.54, 21.36], [-6.28, 2.2, 24.4], [-6.28, 4.28, 24.42], [-4.49, 3.23, 25.96], [-4.49, 0.69, 26.86], [-6.29, 3.23, 27.82], [-6.28, 0.69, 28.72], [-4.5, 4.73, 30.25], [-4.51, 1.7, 30.29], [-2.24, 0.73, 53.91], [-2.93, 3.28, 53.46], [-6.94, 0.72, 53.24], [-1.19, 0.73, 52.78], [-4.35, 2.01, 51.92], [-4.35, 4.56, 51.92], [-6.48, 3.29, 51.78], [-1.45, 4.58, 51.86], [-1.44, 1.98, 51.88], [-4.55, 0.73, 51.1], [-5.94, 0.73, 50.46], [-2.94, 3.28, 50.09], [-3.48, 0.73, 49.96], [-0.37, 3.28, 49.49], [-0.92, 0.73, 49.37], [-5.08, 3.29, 48.98], [-6.48, 3.28, 48.37], [-2.4, 4.51, 47.66], [-2.39, 2.03, 47.66], [-4.54, 0.73, 47.57], [-6.67, 2.04, 47.48], [-6.69, 4.52, 47.49], [-2.6, 3.27, 46.78], [-4.0, 3.29, 46.17], [-0.99, 0.73, 45.81], [-1.53, 3.27, 45.65], [-5.59, 0.74, 45.18], [-6.14, 3.28, 45.03], [-3.13, 0.73, 44.67], [-4.53, 0.73, 44.06], [-0.45, 1.97, 43.35], [-0.44, 4.58, 43.35], [-2.58, 3.28, 43.26], [-4.71, 4.59, 43.17], [-4.73, 1.98, 43.18], [-0.64, 0.73, 42.47], [-2.04, 0.74, 41.86], [-6.22, 3.28, 41.5], [-6.76, 0.72, 41.34], [-3.64, 3.29, 40.87], [-4.19, 0.73, 40.72], [-1.17, 3.27, 40.36], [-2.57, 3.28, 39.75], [-5.68, 4.51, 39.04], [-5.67, 2.03, 39.04], [-0.63, 0.73, 38.95], [-2.76, 2.04, 38.87], [-2.78, 4.52, 38.87], [-5.86, 3.27, 38.17], [-0.07, 3.28, 37.54], [-4.26, 0.73, 37.17], [-4.79, 3.27, 37.04], [-1.68, 0.76, 36.57], [-2.22, 3.28, 36.44], [-6.4, 0.71, 36.03], [-0.63, 0.73, 35.42], [-3.86, 1.97, 34.52], [-3.67, 4.59, 34.81], [-5.89, 3.37, 34.78], [-0.86, 4.56, 34.6], [-0.82, 2.0, 34.59], [-3.97, 0.61, 33.76], [-5.36, 0.35, 33.21], [-2.24, 3.21, 33.03], [-2.88, 0.61, 32.67]], "largest_force_eV_per_A": 0.068}, "notes_on_the_results": {"warnings": ["In the slab of Sr₃P₂O₈, the elements' potentials have shifted from the bulk's by amounts that differ by 0.29 eV, and their mean places its edges."]}, "run_times": ["structure search with the learned potential PET-MAD and D3 (113 atoms): 297 s on 16 vCPUs (AMD EPYC).", "r²SCAN+rVV10 potentials and edges of a bulk crystal in our DFT code, 2 runs (8 to 13 atoms): 6 to 7 s each on 16 vCPUs (AMD EPYC, Intel Xeon).", "HSE06 band edges of a bulk crystal in our DFT code, 2 runs (8 to 13 atoms): 11 to 13 s each on 16 vCPUs (AMD EPYC, Intel Xeon).", "r²SCAN+rVV10 relaxation of a slab in our DFT code, 3 runs (48 to 113 atoms): 43 to 414 s each on 16 vCPUs (Intel Xeon).", "r²SCAN+rVV10 single point of a slab in our DFT code, 3 runs (48 to 113 atoms): 36 to 152 s each on 16 vCPUs (AMD EPYC, Intel Xeon)."]}